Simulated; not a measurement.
{"formula": "Fr2GeS3", "space_group": "C2/m", "property": "Bader charges", "method": {"name": "r²SCAN+rVV10, with Bader's analysis of the density", "program": "our DFT code", "known_error": "In our tests on over 100 crystals, our DFT code's and VASP's mean charges of an element differed by 0.01 e in the median, and by about 0.3 e at most, in perchlorates, where our DFT code's match a calculation with all the electrons."}, "notes": ["Sites are numbered by element in the order of the structure's list, and are given only where an element's atoms differ by 0.05 e or more.", "A Bader charge is not an oxidation state: in a salt it's usually smaller, and in an alloy it also counts how the atoms share the space.", "Our own script averages the atoms' charges, and gives any maximum of the density on a bond between two like atoms of a non-metal or metalloid to those atoms.", "The values leave out spin–orbit coupling.", "The remaining notes are on the crystal's structure and ground state.", "Rough estimates, from structures that learned potentials relaxed, put some other structures of this formula higher, and DFT didn't calculate them.", "Nearly all the compounds of Fr from which the hull is built are copies of like elements' compounds, so a missing competing phase is likelier than usual.", "The gap in r²SCAN+rVV10 is typically 20 to 30% too narrow, by our tests."], "structure": {"cell": {"a": 13.885, "b": 7.286, "c": 10.062, "beta": 124.57}, "sites": [["Fr", "4i", 0.0784, 0, 0.3561], ["Fr", "4i", 0.2988, 0, 0.1832], ["Ge", "4i", 0.3861, 0, 0.8208], ["S", "4g", 0, 0.2703, 0], ["S", "4i", 0.2144, 0, 0.7763], ["S", "4i", 0.3917, 0, 0.6108]], "relaxed_in": "r²SCAN+rVV10", "starting_structure": "a guess, made by putting other elements into another crystal's structure, with its cell estimated from like compounds, by learned potentials and a fit to DFT's volumes"}, "values": {"mean_charges_e": {"Fr": 0.83, "Ge": 1.41, "S": -1.02}, "charges_of_unlike_sites_e": {"S1": -0.95, "S2": -1.07, "S3": -1.05}, "mean_basin_volumes_Å3": {"Fr": 43.6, "Ge": 13.4, "S": 35.9}}, "ground_state": {"method": "r²SCAN+rVV10", "program": "our DFT code", "energy_above_hull_meV_per_atom": 0, "magnetic_order": "none"}, "run_times": {"this_property": ["Our DFT code, r²SCAN+rVV10 single point with Bader charges (12 atoms, 100 k-points): 36 s on 16 vCPUs (Intel Xeon)."]}}